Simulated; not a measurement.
{"series": "Ordered monolayers: R = undec-10-enyl; bare wurtzite ZnO(10-10); 4.47 molecules per nm²", "what_changes": "the head", "about": "These values are gathered from the members' own records, and the series may have further members that aren't given here. A pair of members is compared in the methods that have both. The methods disagree on it if two put it in opposite orders, each by more than any stated margin, and it's otherwise too close to tell if one is within that margin. Signs are counted likewise. A percentage is null where the mean size is within the margin. Agreement between methods doesn't show that they're right.", "quantities": [{"quantity": "the energy of the equation, per molecule, in eV", "methods_and_checks": ["Plane-wave PAW DFT in VASP 6.6.1, at 0 K with no vibrations. rev-vdW-DF2 relaxed the structures, and r²SCAN+rVV10, optB88-vdW and BEEF-vdW are single points on those. These calculations missed our marks against measured monolayers, as their changes of work function are off by 69 to 87%, mostly too negative, and their energies are unchecked. A second, harder search of 55 random layers found a packing over 0.1 eV lower for 3 of them, by up to 0.3 eV (16%). It moved their changes of work function, which depend strongly on the packing, by about 0.14 eV (12%) on average, and by up to 1.6 eV."], "members": [{"member": "R–COOH → RCOO* + H*", "rev-vdW-DF2": -2.76, "r²SCAN+rVV10": -2.94, "optB88-vdW": -3.24, "BEEF-vdW": -2.55}, {"member": "R–SH → RS* + H*", "rev-vdW-DF2": -2.54, "r²SCAN+rVV10": -2.71, "optB88-vdW": -2.96, "BEEF-vdW": -2.21}], "agreement": {"margin": 0.1, "all methods": {"on_each_member's_sign": {"agree": 2, "disagree": 0}, "on_each_pair's_order": {"agree": 1, "disagree": 0}}, "r²SCAN+rVV10 against rev-vdW-DF2": {"on_each_member's_sign": {"agree": 2, "disagree": 0}, "on_each_pair's_order": {"agree": 1, "disagree": 0}, "mean_difference": -0.175, "mean_absolute_difference_as_percent_of_the_mean_size": 6.6, "mean_absolute_difference_in_changes_between_members_as_percent_of_their_mean_size": 4.5}, "optB88-vdW against rev-vdW-DF2": {"on_each_member's_sign": {"agree": 2, "disagree": 0}, "on_each_pair's_order": {"agree": 1, "disagree": 0}, "mean_difference": -0.45, "mean_absolute_difference_as_percent_of_the_mean_size": 17.0, "mean_absolute_difference_in_changes_between_members_as_percent_of_their_mean_size": 27.3}, "BEEF-vdW against rev-vdW-DF2": {"on_each_member's_sign": {"agree": 2, "disagree": 0}, "on_each_pair's_order": {"agree": 1, "disagree": 0}, "mean_difference": 0.27, "mean_absolute_difference_as_percent_of_the_mean_size": 10.2, "mean_absolute_difference_in_changes_between_members_as_percent_of_their_mean_size": 54.5}}}, {"quantity": "the change of work function, in eV", "methods_and_checks": ["Plane-wave PAW DFT in VASP 6.6.1, at 0 K with no vibrations. rev-vdW-DF2 relaxed the structures, and r²SCAN+rVV10, optB88-vdW and BEEF-vdW are single points on those. These calculations missed our marks against measured monolayers, as their changes of work function are off by 69 to 87%, mostly too negative, and their energies are unchecked. A second, harder search of 55 random layers found a packing over 0.1 eV lower for 3 of them, by up to 0.3 eV (16%). It moved their changes of work function, which depend strongly on the packing, by about 0.14 eV (12%) on average, and by up to 1.6 eV."], "members": [{"member": "R–COOH → RCOO* + H*", "rev-vdW-DF2": -0.34, "r²SCAN+rVV10": -0.25, "optB88-vdW": -0.33, "BEEF-vdW": -0.18}, {"member": "R–SH → RS* + H*", "rev-vdW-DF2": -0.43, "r²SCAN+rVV10": -0.32, "optB88-vdW": -0.43, "BEEF-vdW": -0.3}], "agreement": {"margin": 0.3, "all methods": {"on_each_member's_sign": {"agree": 0, "disagree": 0, "too_close_to_tell": 2}, "on_each_pair's_order": {"agree": 0, "disagree": 0, "too_close_to_tell": 1}}, "r²SCAN+rVV10 against rev-vdW-DF2": {"on_each_member's_sign": {"agree": 1, "disagree": 0, "too_close_to_tell": 1}, "on_each_pair's_order": {"agree": 0, "disagree": 0, "too_close_to_tell": 1}, "mean_difference": 0.1, "mean_absolute_difference_as_percent_of_the_mean_size": 26.0, "mean_absolute_difference_in_changes_between_members_as_percent_of_their_mean_size": null}, "optB88-vdW against rev-vdW-DF2": {"on_each_member's_sign": {"agree": 2, "disagree": 0}, "on_each_pair's_order": {"agree": 0, "disagree": 0, "too_close_to_tell": 1}, "mean_difference": 0.005, "mean_absolute_difference_as_percent_of_the_mean_size": 1.3, "mean_absolute_difference_in_changes_between_members_as_percent_of_their_mean_size": null}, "BEEF-vdW against rev-vdW-DF2": {"on_each_member's_sign": {"agree": 0, "disagree": 0, "too_close_to_tell": 2}, "on_each_pair's_order": {"agree": 0, "disagree": 0, "too_close_to_tell": 1}, "mean_difference": 0.145, "mean_absolute_difference_as_percent_of_the_mean_size": 37.7, "mean_absolute_difference_in_changes_between_members_as_percent_of_their_mean_size": null}}}]}